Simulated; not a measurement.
{"title": "Diffusion of Ru through W₂C, as an interstitial", "series": ["Guests in W₂C, between the sites", "Ru in conducting carbides, between the sites"], "method": "Plane-wave PAW DFT in our DFT code, in a neutral periodic cell of the ideal crystal, of fixed size, at 0 K, with no zero-point energy or spin–orbit coupling. The learned potential PET-OMat-S 1.0 proposed starting structures, and gives none of the values. r²SCAN relaxed them with quicker settings: a 2×2×2 k-mesh, a smearing of 0.2 eV, coarser grids, larger cores for a host's late metals, and plane waves that fade out around 390 eV. r²SCAN's energies are single points at those structures, on a 6×6×6 mesh (interpolated from a coarser one) with that cutoff at 450 eV and a search for lower electronic and magnetic states, and are extrapolated from a smearing of 0.1 eV to none. PBEsol, RPBE and optB86b-vdW gave single points on the coarse mesh, with spin only where r²SCAN has moments and with those structures stretched to each one's own lattice, and take r²SCAN's correction for the mesh. HSE06 did likewise at r²SCAN's lattice, for r²SCAN's lowest form and highest saddle alone, though a hybrid on so coarse a mesh is unreliable in a conductor.", "search": "The potential found 17 forms and tried 96 paths between them. r²SCAN then made 19 relaxations, screened the saddles that could matter by single points, and made 8 climbing-image elastic bands, from bent starts. No saddle's vibrations were calculated. The search lets the guest push out a host atom that stays near, but adds no other defect to the ideal crystal. This is diffusion through the perfect lattice, while in a real film grain boundaries are often much faster.", "definitions": "The migration barrier is the highest saddle of the lowest path found on which the guest can travel without end, over the defect's lowest form. The highest saddle over the guest's own element is the solution energy plus the barrier. The guest comes from hexagonal close-packed Ru. The host's formation energy takes its carbon from diamond. A relaxation volume is by how much the defect would swell the crystal at a fixed shape (which the bulk modulus also assumes), and directions are on the conventional cell's three axes.", "known_errors": "Interstitials' barriers in compounds haven't been checked against measurements. In tests, a final mesh 1.6 times as dense moved 9 barriers by 0.01 eV on average (0.4% of their size, and 0.03 eV at most), and 21 vacancies' formation energies by 0.03 eV on average (1.4% of their size, and 0.13 eV at most). Cells of twice the size moved 14 barriers by 0.09 eV on average (3.0% of their size, and 0.39 eV at most), and 12 vacancies' formation energies by 0.07 eV on average (2.3% of their size, and 0.29 eV at most). VASP in our DFT code's place moved 7 barriers by 0.01 eV on average (0.3% of their size, and 0.02 eV at most), and 4 vacancies' formation energies by 0.01 eV on average (0.3% of their size, and 0.02 eV at most). The search can miss a lower path or form. Of 53 routes that a test searched again, twice as hard and with other potentials, 4 ended with a saddle or a resting form over 0.1 eV lower, and 2 with one that much higher, by up to 23% of the barrier. ", "host": {"name": "W₂C", "structure": "ε-Fe₂N type, a hexagonal metal with half its octahedral holes filled", "space_group": "P-31m (162)", "r²SCAN lattice constants, Å": [5.226, 5.226, 4.745], "r²SCAN bulk modulus, GPa": 352, "supercell": "108 sites, at least 11.48 Å from their images", "formation energy, eV per atom": {"r²SCAN": -0.03, "PBEsol": -0.08, "RPBE": -0.05, "optB86b-vdW": -0.07}, "r²SCAN mean Bader charges, e": {"W": 0.89, "C": -1.78}, "r²SCAN chemical potentials, in eV from the pure elements'": {"W-rich": {"W": 0.0, "C": -0.08}, "C-rich": {"W": -0.04, "C": 0.0}}}, "values": {"migration barrier, eV": {"r²SCAN": 0.77, "PBEsol": 0.79, "RPBE": 0.75, "optB86b-vdW": 0.79, "HSE06": 0.77}, "solution energy, eV": {"r²SCAN": 5.04, "PBEsol": 5.04, "RPBE": 5.0, "optB86b-vdW": 4.83}, "highest saddle over the guest's own element, eV": {"r²SCAN": 5.81, "PBEsol": 5.83, "RPBE": 5.74, "optB86b-vdW": 5.62}, "directions": "That barrier is for travel within the (0 0 1) plane or any equivalent.", "migration barrier in all three dimensions, eV": {"r²SCAN": 1.71, "PBEsol": 1.98, "RPBE": 1.66, "optB86b-vdW": 1.92}, "agreement": "r²SCAN, PBEsol, RPBE and optB86b-vdW put the migration barrier from 0.75 to 0.79 eV, a spread of 5% of r²SCAN's value."}, "rates": {"about": "Each is log₁₀ of a rate in s⁻¹, as ν exp(−E/kT) with that functional's energy. ν is 1.7 THz, the frequency in a sine-shaped well of the limiting hop's r²SCAN height, length and mass. That leaves out the entropy and the number of equivalent hops, which can add two or more decades, and an error of 0.1 eV is 0.75 decades at 400 °C.", "one interstitial's passages over the highest saddle": {"100 °C": {"r²SCAN": 1.8, "PBEsol": 1.5, "RPBE": 2.1, "optB86b-vdW": 1.5}, "400 °C": {"r²SCAN": 6.4, "PBEsol": 6.3, "RPBE": 6.6, "optB86b-vdW": 6.3}, "800 °C": {"r²SCAN": 8.6, "PBEsol": 8.5, "RPBE": 8.7, "optB86b-vdW": 8.5}}}, "the lowest form, in r²SCAN": {"form": "The guest lies off the sites, 2.11 Å from the nearest.", "guest's nearest atoms' distances, Å": {"C": [2.15, 2.15], "W": [2.47, 2.47, 2.47, 2.47, 2.47, 2.47]}, "guest's Bader charge, e": -0.39, "guest's Bader volume, Å³": 13.5, "guest's moment, μB": 0.0, "relaxation volume, Å³": 13.9, "atoms around the guest (x y z from it, Å)": "C 0.00 0.00 2.15; C 0.00 0.00 -2.15; W -1.03 -1.78 -1.37; W 1.03 -1.78 1.37; W 2.05 0.00 -1.37; W -2.05 0.00 1.37; W -1.03 1.78 -1.37; W 1.03 1.78 1.37; C 0.00 -3.03 0.00; C -2.63 -1.52 0.00; C 2.63 -1.52 0.00; C -2.63 1.52 0.00; C 2.63 1.52 0.00; C 0.00 3.04 0.00"}, "the highest saddle, in r²SCAN": {"on a hop in which": "the guest moves 1.16 Å and an atom of W moves 0.99 Å", "guest's nearest atoms' distances, Å": {"C": [2.25, 2.26, 2.52], "W": [2.31, 2.5, 2.6, 2.61, 2.78, 2.8, 2.86]}, "guest's Bader charge, e": -0.37, "guest's Bader volume, Å³": 14.2, "guest's moment, μB": 0.0, "relaxation volume, Å³": 14.9, "atoms around the guest (x y z from it, Å)": "C -0.96 0.88 -1.84; C -0.92 -2.03 0.36; W -0.53 -1.47 -1.71; W 0.98 1.17 1.98; C 1.63 -0.61 -1.83; W -1.77 -0.63 1.79; W -0.03 2.54 -0.63; W 2.54 0.96 -0.61; W 0.73 -2.06 1.75; W -2.64 0.92 -0.61; C 1.71 2.50 0.55; W 0.82 0.94 -2.96; C -0.91 0.96 2.97; W 2.52 -2.06 -0.63; C 1.69 -0.56 2.95; W -1.77 2.44 1.76"}, "path": {"about": "Energies here are r²SCAN's with the quicker settings, over form A, which is the lowest with the final ones. These hops can be repeated without end, and each round advances the guest by 2.61 Å along [1 0 0] on average.", "forms": {"A": {"energy, eV": 0.0, "form": "The guest lies off the sites, 2.11 Å from the nearest."}, "B": {"energy, eV": 0.64, "form": "The guest lies off the sites, 1.37 Å from the nearest. Empty or shared site: W (1.4 Å from the guest). An atom of W (2.3 Å from the guest) lies off the sites, 2.07 Å from an atom of C."}, "C": {"energy, eV": 0.68, "form": "The guest lies off the sites, 1.71 Å from the nearest."}, "D": {"energy, eV": 0.83, "form": "The guest lies off the sites, 0.76 Å from the nearest. Empty or shared site: W (0.8 Å from the guest). An atom of W (2.3 Å from the guest) lies off the sites, 2.17 Å from an atom of C."}, "E": {"energy, eV": 0.66, "form": "The guest lies off the sites, 2.09 Å from the nearest."}}, "hops": [{"from": "B", "to": "C", "in which": "the guest moves 1.28 Å", "top, eV": 0.72}, {"from": "C", "to": "D", "in which": "the guest moves 1.16 Å and an atom of W moves 0.99 Å", "top, eV": 0.86}, {"from": "D", "to": "C", "in which": "the guest moves 1.16 Å and an atom of W moves 0.99 Å", "top, eV": 0.86}, {"from": "C", "to": "E", "in which": "the guest moves 0.6 Å", "top, eV": 0.72}, {"from": "E", "to": "C", "in which": "the guest moves 0.6 Å", "top, eV": 0.72}, {"from": "C", "to": "B", "in which": "the guest moves 1.28 Å", "top, eV": 0.72}]}, "run_times": ["r²SCAN relaxation of the perfect supercell, in our DFT code (108 atoms): 67 s on 16 vCPUs (AMD EPYC).", "r²SCAN single points at the full cutoff, on the fine mesh with a search for lower electronic states, and on the coarse mesh, in our DFT code, 5 runs (108 to 109 atoms): 324 to 718 s each on 32 vCPUs (AMD EPYC, Intel Xeon).", "single points in PBEsol, RPBE, optB86b-vdW, in our DFT code, 2 runs (108 to 109 atoms): 104 to 704 s each on 8 vCPUs (AMD EPYC).", "relaxations of a reference crystal or molecule in each functional, in our DFT code, 8 runs (1 to 9 atoms): 5 to 50 s each on 8 vCPUs (AMD EPYC).", "a search for forms and paths with the learned potential PET-OMat-S 1.0, which only proposes structures (109 atoms): 1,772 s on 8 vCPUs (AMD EPYC).", "a stretch of the search for the lowest path, which is many r²SCAN relaxations and elastic bands, in our DFT code, 3 runs (109 atoms): 617 to 2,935 s each on 16 vCPUs (AMD EPYC, Intel Xeon).", "single points in HSE06, in our DFT code (109 atoms): 46 s on one H200."]}